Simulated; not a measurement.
{"series": "Diffusion of O as an interstitial along grain boundaries of Al3Sc (L12)", "what_changes": "the boundary", "about": "These values are gathered from the members' own records, and the series may have further members that aren't given here. A pair of members is compared in the methods that have both. The methods disagree on it if two put it in opposite orders, each by more than any stated margin, and it's otherwise too close to tell if one is within that margin. Signs are counted likewise. A percentage is null where the mean size is within the margin. Agreement between methods doesn't show that they're right.", "quantities": [{"quantity": "migration barrier in the easiest direction, in eV", "methods_and_checks": ["r²SCAN forms and saddles in the DFT code, from a learned potential's search, with the other methods as single points on those structures, scaled to their own lattices. They're at 0 K, with one defect in a small periodic cell. Each migration barrier counts from the lowest state in its own cell, so a boundary that binds the mover can have a higher one than the crystal and still carry more. A migration barrier leaves out the cost of forming the defect. Antisites weren't sought beside a guest, while one of the host's own defects stands for any small group that was found with that atom less or more. Too few measurements could be compared to pass or fail our migration barriers in conducting compounds. The mean error of r²SCAN was 1.56 eV for 3 loosely measured activation energies of guests in films of TiN (205% of their size, with all of ours too high). Such measurements disagree widely, and a film may have open gaps between its grains."], "members": [{"member": "Σ11 (113)[1-10] symmetric tilt boundary", "r²SCAN": 1.08, "PBEsol": 1.01, "RPBE": 0.99}, {"member": "Σ5 (210)[001] symmetric tilt boundary", "r²SCAN": 0.73, "PBEsol": 0.62, "RPBE": 0.62}, {"member": "Σ3 (112)[1-10] symmetric tilt boundary", "r²SCAN": 1.26, "PBEsol": 1.21, "RPBE": 1.11}, {"member": "Σ5 (310)[001] symmetric tilt boundary", "r²SCAN": 0.67, "PBEsol": 0.64, "RPBE": 0.64}], "agreement": {"margin": 0.05, "all methods": {"on_each_member's_sign": {"agree": 4, "disagree": 0}, "on_each_pair's_order": {"agree": 5, "disagree": 0, "too_close_to_tell": 1}}, "PBEsol against r²SCAN": {"on_each_member's_sign": {"agree": 4, "disagree": 0}, "on_each_pair's_order": {"agree": 5, "disagree": 0, "too_close_to_tell": 1}, "mean_difference": -0.065, "mean_absolute_difference_as_percent_of_the_mean_size": 7.0, "mean_absolute_difference_in_changes_between_members_as_percent_of_their_mean_size": 12.3}, "RPBE against r²SCAN": {"on_each_member's_sign": {"agree": 4, "disagree": 0}, "on_each_pair's_order": {"agree": 5, "disagree": 0, "too_close_to_tell": 1}, "mean_difference": -0.095, "mean_absolute_difference_as_percent_of_the_mean_size": 10.2, "mean_absolute_difference_in_changes_between_members_as_percent_of_their_mean_size": 17.9}}}, {"quantity": "segregation energy of the lowest state, in eV (negative where it's bound)", "methods_and_checks": ["r²SCAN forms and saddles in the DFT code, from a learned potential's search, with the other methods as single points on those structures, scaled to their own lattices. They're at 0 K, with one defect in a small periodic cell. Each migration barrier counts from the lowest state in its own cell, so a boundary that binds the mover can have a higher one than the crystal and still carry more. A migration barrier leaves out the cost of forming the defect. Antisites weren't sought beside a guest, while one of the host's own defects stands for any small group that was found with that atom less or more. Too few measurements could be compared to pass or fail our migration barriers in conducting compounds. The mean error of r²SCAN was 1.56 eV for 3 loosely measured activation energies of guests in films of TiN (205% of their size, with all of ours too high). Such measurements disagree widely, and a film may have open gaps between its grains."], "members": [{"member": "Σ11 (113)[1-10] symmetric tilt boundary", "r²SCAN": -1.14, "PBEsol": -1.06, "RPBE": -0.99}, {"member": "Σ5 (210)[001] symmetric tilt boundary", "r²SCAN": -0.73, "PBEsol": -0.71, "RPBE": -0.66}, {"member": "Σ3 (112)[1-10] symmetric tilt boundary", "r²SCAN": -1.23, "PBEsol": -1.12, "RPBE": -1.04}, {"member": "Σ5 (310)[001] symmetric tilt boundary", "r²SCAN": -0.93, "PBEsol": -0.85, "RPBE": -0.81}], "agreement": {"margin": 0.05, "all methods": {"on_each_member's_sign": {"agree": 4, "disagree": 0}, "on_each_pair's_order": {"agree": 5, "disagree": 0, "too_close_to_tell": 1}}, "PBEsol against r²SCAN": {"on_each_member's_sign": {"agree": 4, "disagree": 0}, "on_each_pair's_order": {"agree": 6, "disagree": 0}, "mean_difference": 0.0725, "mean_absolute_difference_as_percent_of_the_mean_size": 7.2, "mean_absolute_difference_in_changes_between_members_as_percent_of_their_mean_size": 15.8}, "RPBE against r²SCAN": {"on_each_member's_sign": {"agree": 4, "disagree": 0}, "on_each_pair's_order": {"agree": 5, "disagree": 0, "too_close_to_tell": 1}, "mean_difference": 0.132, "mean_absolute_difference_as_percent_of_the_mean_size": 13.2, "mean_absolute_difference_in_changes_between_members_as_percent_of_their_mean_size": 22.8}}}, {"quantity": "migration barrier in the easiest direction less the perfect crystal's, in eV", "methods_and_checks": ["r²SCAN forms and saddles in the DFT code, from a learned potential's search, with the other methods as single points on those structures, scaled to their own lattices. They're at 0 K, with one defect in a small periodic cell. Each migration barrier counts from the lowest state in its own cell, so a boundary that binds the mover can have a higher one than the crystal and still carry more. A migration barrier leaves out the cost of forming the defect. Antisites weren't sought beside a guest, while one of the host's own defects stands for any small group that was found with that atom less or more. Too few measurements could be compared to pass or fail our migration barriers in conducting compounds. The mean error of r²SCAN was 1.56 eV for 3 loosely measured activation energies of guests in films of TiN (205% of their size, with all of ours too high). Such measurements disagree widely, and a film may have open gaps between its grains."], "members": [{"member": "Σ11 (113)[1-10] symmetric tilt boundary", "r²SCAN": 0.49, "PBEsol": 0.58, "RPBE": 0.47}, {"member": "Σ5 (210)[001] symmetric tilt boundary", "r²SCAN": 0.14, "PBEsol": 0.2, "RPBE": 0.1}, {"member": "Σ3 (112)[1-10] symmetric tilt boundary", "r²SCAN": 0.67, "PBEsol": 0.78, "RPBE": 0.59}, {"member": "Σ5 (310)[001] symmetric tilt boundary", "r²SCAN": 0.08, "PBEsol": 0.21, "RPBE": 0.12}], "agreement": {"margin": 0.05, "all methods": {"on_each_member's_sign": {"agree": 4, "disagree": 0}, "on_each_pair's_order": {"agree": 5, "disagree": 0, "too_close_to_tell": 1}}, "PBEsol against r²SCAN": {"on_each_member's_sign": {"agree": 4, "disagree": 0}, "on_each_pair's_order": {"agree": 5, "disagree": 0, "too_close_to_tell": 1}, "mean_difference": 0.0975, "mean_absolute_difference_as_percent_of_the_mean_size": 28.3, "mean_absolute_difference_in_changes_between_members_as_percent_of_their_mean_size": 10.8}, "RPBE against r²SCAN": {"on_each_member's_sign": {"agree": 4, "disagree": 0}, "on_each_pair's_order": {"agree": 5, "disagree": 0, "too_close_to_tell": 1}, "mean_difference": -0.025, "mean_absolute_difference_as_percent_of_the_mean_size": 13.0, "mean_absolute_difference_in_changes_between_members_as_percent_of_their_mean_size": 17.9}}}, {"quantity": "activation energy of that mover's dilute flux in the easiest direction less the perfect crystal's, in eV (with the segregation energy counted)", "methods_and_checks": ["r²SCAN forms and saddles in the DFT code, from a learned potential's search, with the other methods as single points on those structures, scaled to their own lattices. They're at 0 K, with one defect in a small periodic cell. Each migration barrier counts from the lowest state in its own cell, so a boundary that binds the mover can have a higher one than the crystal and still carry more. A migration barrier leaves out the cost of forming the defect. Antisites weren't sought beside a guest, while one of the host's own defects stands for any small group that was found with that atom less or more. Too few measurements could be compared to pass or fail our migration barriers in conducting compounds. The mean error of r²SCAN was 1.56 eV for 3 loosely measured activation energies of guests in films of TiN (205% of their size, with all of ours too high). Such measurements disagree widely, and a film may have open gaps between its grains."], "members": [{"member": "Σ11 (113)[1-10] symmetric tilt boundary", "r²SCAN": -0.65, "PBEsol": -0.47, "RPBE": -0.52}, {"member": "Σ5 (210)[001] symmetric tilt boundary", "r²SCAN": -0.59, "PBEsol": -0.52, "RPBE": -0.56}, {"member": "Σ3 (112)[1-10] symmetric tilt boundary", "r²SCAN": -0.56, "PBEsol": -0.34, "RPBE": -0.45}, {"member": "Σ5 (310)[001] symmetric tilt boundary", "r²SCAN": -0.86, "PBEsol": -0.64, "RPBE": -0.69}], "agreement": {"margin": 0.05, "all methods": {"on_each_member's_sign": {"agree": 4, "disagree": 0}, "on_each_pair's_order": {"agree": 4, "disagree": 0, "too_close_to_tell": 2}}, "PBEsol against r²SCAN": {"on_each_member's_sign": {"agree": 4, "disagree": 0}, "on_each_pair's_order": {"agree": 4, "disagree": 0, "too_close_to_tell": 2}, "mean_difference": 0.172, "mean_absolute_difference_as_percent_of_the_mean_size": 25.9, "mean_absolute_difference_in_changes_between_members_as_percent_of_their_mean_size": 51.0}, "RPBE against r²SCAN": {"on_each_member's_sign": {"agree": 4, "disagree": 0}, "on_each_pair's_order": {"agree": 4, "disagree": 0, "too_close_to_tell": 2}, "mean_difference": 0.11, "mean_absolute_difference_as_percent_of_the_mean_size": 16.5, "mean_absolute_difference_in_changes_between_members_as_percent_of_their_mean_size": 45.8}}}]}